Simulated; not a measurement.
{"formula": "Y2SiO4S", "space_group": "Pbcm", "property": "surface energy and band edges", "of": {"face": "(1 0 0)", "termination": "S, with Y at 0.91 Å beneath it as cut"}, "method": {"name": "r²SCAN on a slab", "program": "dft"}, "notes": ["The cut isn't flat, but goes round some atoms.", "The cut breaks 10.8 Y–O (2.40 Å) and 5.4 Y–S (2.80 Å) bonds per nm², for the two new faces together.", "The slab is bare and stoichiometric. A learned potential (PET-OMat) chose its cut and starting positions, from which r²SCAN relaxed it.", "The remaining notes are on the crystal's structure and ground state.", "The gap in r²SCAN is typically 20 to 30% too narrow, by our tests."], "caution": "Some of these results are doubtful; see the notes after them.", "structure": {"cell": {"a": 6.061, "b": 6.916, "c": 10.669}, "sites": [["Y", "4c", 0.1141, 0.25, 0], ["Y", "4d", 0.348, 0.529, 0.25], ["Si", "4c", 0.6192, 0.25, 0], ["O", "8e", 0.2184, 0.5679, 0.0289], ["O", "8e", 0.4575, 0.2383, 0.6218], ["S", "4d", 0.0353, 0.8278, 0.25]], "relaxed_in": "r²SCAN", "starting_structure": "a guess, made by putting other elements into another crystal's structure, and relaxing or resizing it with learned potentials", "slab": {"atoms": 64, "thickness_A": 12.1, "surface_cell": {"a": 6.92, "b": 10.67, "gamma": 90.0}}}, "values": {"surface_energy_J_per_m2": null, "ionisation_energy_eV": null, "electron_affinity_eV": null}, "ground_state": {"method": "r²SCAN", "program": "dft", "energy_above_hull_meV_per_atom": 0, "magnetic_order": "none"}, "notes_on_the_results": {"notes": ["More than 3.5 Å below the face, neighbouring atoms move 0.5 Å against each other as the slab relaxes, so it may no longer be a piece of this crystal. So its figures are unreliable, and none is given as a value."], "on_the_method": {"known_error": "None applies, since it gives no value."}}, "run_times": {"this_property": ["The learned potential PET-OMat, first guess at the structure, which DFT may not use (32 atoms): 12 s on 4 vCPUs (AMD EPYC).", "The learned potential PET-OMat, screening and relaxations of candidate slabs, 3 runs (at most 128 atoms): from 5.5 min (1 face) to 12 min (12 faces) on 16 vCPUs (Intel Xeon), summing to 24 min.", "r²SCAN relaxation in a fixed cell, 5 runs (6 k-points, cell with vacuum): from 38 s (64 atoms, 8 steps) to 76 s (96 atoms, 8 steps) on 16 vCPUs (Intel Xeon), summing to 4.6 min.", "r²SCAN single point, 7 runs (cell with vacuum): from 7 s (64 atoms, 6 k-points) to 83 s (96 atoms, 8 k-points) on 16 vCPUs, summing to 4.2 min.", "r²SCAN single point, 3 runs (32 atoms): from 30 s (24 k-points) to 43 s (40 k-points) on 4 vCPUs (Intel Xeon), summing to 1.9 min.", "r²SCAN single point with band energies, 2 runs (96 atoms, 8 k-points, cell with vacuum): 86 s (bands at 14 k-points) and 88 s (bands at 17 k-points) on 16 vCPUs (Intel Xeon).", "r²SCAN single point with band energies, 2 runs (32 atoms, 18 k-points, bands at 1 k-point): 18 to 19 s each on 4 vCPUs (Intel Xeon).", "HSE06 single point with band energies (32 atoms, 18 k-points, bands at 3 k-points): 35 s on 16 vCPUs (Intel Xeon).", "HSE06 single point, 2 runs (64 atoms, cell with vacuum): 39 s (4 k-points) and 71 s (2 k-points) on 16 vCPUs.", "Together these used 10 vCPU-hours.", "These runs were for 3 cuts of its faces together."]}}